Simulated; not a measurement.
{"formula": "VAsO4", "space_group": "Pnna", "property": "elastic stiffness", "method": {"name": "r²SCAN, from the stresses under small strains with the atoms relaxed, at 0 K", "program": "dft", "known_error": "In our tests of r²SCAN on semiconductors and insulators without moments, the bulk modulus was typically 6% from the measured one (167 crystals), and the shear modulus 4%, mostly too high (57)."}, "notes": ["The remaining notes are on the crystal's structure and ground state.", "The gap in r²SCAN is typically 20 to 30% too narrow, by our tests."], "caution": "Some of these results are doubtful; see the notes after them.", "structure": {"cell": {"a": 5.363, "b": 11.199, "c": 4.777}, "sites": [["V", "4d", 0.1579, 0.25, 0.25], ["As", "4c", 0.25, 0, 0.6595], ["O", "8e", 0.0839, 0.0937, 0.4117], ["O", "8e", 0.154, 0.7029, 0.4995]], "relaxed_in": "r²SCAN", "starting_structure": "a guess, made by putting other elements into a known structure and scaling its cell"}, "values": {"bulk_modulus_GPa": null, "shear_modulus_GPa": null, "young_modulus_GPa": null, "poisson_ratio": null, "elastically_stable": null, "elastic_constants_GPa": null, "density_g_per_cm3": 4.4}, "ground_state": {"method": "r²SCAN", "program": "dft", "energy_above_hull_meV_per_atom": 45, "magnetic_order": "none"}, "notes_on_the_results": {"notes": ["A strain of about 1% moves atoms by up to 0.29 Å, and that cell ends about 9 meV per atom below the relaxed crystal. So the crystal is unstable, or only a small barrier keeps it from a lower structure, and there are no reliable elastic constants. Atoms of the site As move furthest, one of them roughly along [110], under the strain ε₂ = +1%, ε₅ = −1.5% (x along a and y in the plane of a and b).", "A linear fit to the stresses all the same gives, in GPa, C₁₁ = 118, C₁₂ = 34.5, C₁₃ = 32.2, C₂₂ = 163, C₂₃ = 42.8, C₃₃ = 129, C₄₄ = 63.3, C₅₅ = −114, C₆₆ = 4.3 (atoms relaxed under strains of about 1%, x along a and y in the plane of a and b). By those the crystal would be mechanically unstable, but such a fit can't show that it is. These numbers may be far off, and don't count as results.", "That fit includes the lower structure's stress, so its numbers aren't this crystal's."]}, "run_times": {"this_property": ["r²SCAN relaxation in a fixed cell for the elastic constants, 6 runs (24 atoms, 64 k-points): from 23 s (7 steps) to 36 s (8 steps) on 16 vCPUs, summing to 3.1 min."]}}